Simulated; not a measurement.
{"property": "segregation of a dopant, solute or vacancy to a planar fault", "host": "InN", "host_structure": "wurtzite", "fault": "inversion domain boundary of the type IDB* on (1 0 -1 0)", "guest": "Te on a site of N, at a charge of +1", "series": ["Guests on sites of N at the inversion domain boundary of the type IDB* on (1 0 -1 0) in wurtzite InN"], "definition": "A segregation energy is that of the cell with the guest at a site, less that with it at the reference, 8.2 Å from the fault's middle. A negative one means that the fault binds the guest. The two elements change places across the boundary, and one side is shifted by c/2, so that as built no like atoms bond. The cell has a uniform background of opposite charge, and no free carriers. The record is for this charge alone, which needn't be the stable one.", "method": "r²SCAN, with plane waves and PAW, in a fixed periodic cell of 288 sites, in which the faults lie 18 Å apart and the guest 10.6 Å from its images. The learned potential PET-MAD, which knows no charge, relaxed 24 starts, with the guest or its neighbours pushed off each site. r²SCAN relaxed every atom, from each ideal site, shaken and without symmetry. The plane waves faded out smoothly about a cutoff of 510 eV, with Gaussian smearing of 0.01 eV, and energies are taken to zero width. The k-mesh was 2×2×1, shifted off Γ. The DFT code's search for lower electronic states ran on each final structure, and included magnetic ones. HSE06 and PBEsol repeated the main sites as single points on r²SCAN's structures, at 480 and 480 eV. The structures were scaled by 0.998 for PBEsol, which brings the pure host to that functional's own volume. There is no spin–orbit coupling, and no vibration or temperature. Neighbours are listed out to 2.64 Å, or to 1.22 times the nearest one's distance if that is more.", "known_errors": "No segregation energy has been checked against a measurement. Wider or longer cells moved ten guests' energies by 0.003 eV (3%) on average, and at most by 0.019. A search with about three times the starts, and harder shakes, changed one of 32 cases drawn at random by over 0.01 eV: an interstitial H, by 0.08. None of those guests had a lone pair.", "segregation_energy_on_the_site_nearest_the_fault's_middle_eV": {"r2SCAN": 0.044, "HSE06": 0.093, "PBEsol": 0.038}, "agreement": "The methods agree on the sign. They span 0.055, or 94% of their mean size.", "lowest_site_near_the_fault": {"height_ang": -4.13, "segregation_energy_eV": {"r2SCAN": -0.072, "HSE06": -0.074, "PBEsol": -0.066}}, "sites": [{"height_ang": -1.08, "segregation_energy_eV": {"r2SCAN": 0.044, "HSE06": 0.093, "PBEsol": 0.038}, "r2SCAN": {"without_the_guest": {"neighbours_ang": "2 In at 2.141, 1 In at 2.161, 1 In at 2.207", "bader_charge_e": -1.56}, "neighbours_ang": "2 In at 2.659, 1 In at 2.682, 1 In at 2.816", "move_off_the_site_ang": 0.24, "bader_charge_e": -0.78, "gap_on_a_mesh_that_misses_the_band_edges_eV": 1.13}}, {"height_ang": -2.08, "segregation_energy_eV": {"r2SCAN": 0.163, "HSE06": 0.178, "PBEsol": 0.158}, "r2SCAN": {"without_the_guest": {"neighbours_ang": "2 In at 2.145, 2 In at 2.166", "bader_charge_e": -1.55}, "neighbours_ang": "2 In at 2.661, 1 In at 2.709, 1 In at 2.721", "move_off_the_site_ang": 0.14, "bader_charge_e": -0.72, "gap_on_a_mesh_that_misses_the_band_edges_eV": 1.12}}, {"height_ang": -4.13, "segregation_energy_eV": {"r2SCAN": -0.072, "HSE06": -0.074, "PBEsol": -0.066}, "r2SCAN": {"without_the_guest": {"neighbours_ang": "2 In at 2.160, 2 In at 2.167", "bader_charge_e": -1.55}, "neighbours_ang": "2 In at 2.679, 2 In at 2.716", "move_off_the_site_ang": 0.1, "bader_charge_e": -0.75, "gap_on_a_mesh_that_misses_the_band_edges_eV": 1.13}}, {"height_ang": -5.15, "segregation_energy_eV": {"r2SCAN": 0.011}, "r2SCAN": {"without_the_guest": {"neighbours_ang": "3 In at 2.160, 1 In at 2.171", "bader_charge_e": -1.55}, "neighbours_ang": "2 In at 2.679, 1 In at 2.695, 1 In at 2.718", "move_off_the_site_ang": 0.1, "bader_charge_e": -0.74, "gap_on_a_mesh_that_misses_the_band_edges_eV": 1.13}}, {"height_ang": -7.2, "segregation_energy_eV": {"r2SCAN": -0.01}, "r2SCAN": {"without_the_guest": {"neighbours_ang": "3 In at 2.162, 1 In at 2.170", "bader_charge_e": -1.55}, "neighbours_ang": "2 In at 2.679, 1 In at 2.695, 1 In at 2.718", "move_off_the_site_ang": 0.09, "bader_charge_e": -0.74, "gap_on_a_mesh_that_misses_the_band_edges_eV": 1.14}}, {"height_ang": -8.22, "role": "the reference", "stands_at_eV": 0.0, "r2SCAN": {"without_the_guest": {"neighbours_ang": "3 In at 2.161, 1 In at 2.171", "bader_charge_e": -1.55}, "neighbours_ang": "2 In at 2.679, 1 In at 2.693, 1 In at 2.718", "move_off_the_site_ang": 0.09, "bader_charge_e": -0.74, "gap_on_a_mesh_that_misses_the_band_edges_eV": 1.15}}], "clean_fault_r2SCAN": {"energy_mJ_per_m2": 209, "expansion_along_the_normal_ang": 0.058, "volume_for_each_site_ang3": 15.64}, "perfect_crystal_r2SCAN": {"space_group": "P6_3mc (186)", "unstrained_cell_to_which_the_indices_refer": {"a_ang": 3.548, "b_ang": 3.548, "c_ang": 5.722, "alpha": 90.0, "beta": 90.0, "gamma": 120.0}, "bulk_modulus_at_fixed_shape_and_sites_GPa": 140, "unstrained_gap_eV": 0.08}, "structures_r2SCAN": {"about": "The atoms are those nearest the guest, in Å from it, with z along the fault's normal.", "cell_ang": [[10.643, 0.0, 0.0], [0.0, 11.444, 0.0], [0.0, 0.0, 36.984]], "at_a_height_of_-1.08_ang": ["Te 0.000 0.000 0.000", "In -2.175 -0.671 -1.373", "In 2.176 -0.671 -1.373", "In 0.000 0.443 2.645", "In 0.000 2.815 0.031", "In 0.000 -3.296 -0.133", "N 0.000 2.575 2.185", "N -1.832 -2.782 -1.185", "N 1.832 -2.782 -1.185", "N -3.592 0.224 -0.084", "N 3.593 0.224 -0.084", "N 1.830 -0.437 3.226", "N -1.831 -0.437 3.226", "N -1.827 0.203 -3.269", "N 1.827 0.203 -3.269", "N -1.783 3.149 -1.096", "N 1.784 3.149 -1.096", "N 0.000 -3.297 2.039"], "at_the_reference": ["Te 0.000 0.000 0.000", "In 2.124 -0.963 1.318", "In -2.124 -0.963 1.318", "In 0.000 -0.972 -2.511", "In 0.000 2.718 0.045", "N 0.000 2.906 -2.085", "N -3.591 -0.082 0.044", "N 3.591 -0.082 0.044", "In 0.000 -3.612 0.038", "N 1.834 2.911 1.119", "N -1.834 2.911 1.119", "N 1.825 -0.089 -3.158", "N -1.825 -0.089 -3.158", "N 0.000 -3.075 -2.077", "N 1.829 -0.079 3.229", "N -1.829 -0.079 3.229", "N 1.817 -3.074 1.115", "N -1.817 -3.074 1.115"]}, "run_times": ["r²SCAN relaxation of the perfect crystal, in the DFT code (4 atoms): 14 s on 8 vCPUs (AMD EPYC).", "a search of a boundary's structures on the learned potential PET-MAD (48 atoms): 53 s on 16 vCPUs (AMD EPYC).", "r²SCAN relaxation of a fault, with single points of it and of the perfect crystal, in the DFT code (48 atoms): 321 s on 16 vCPUs (AMD EPYC).", "a search of a guest's sites and forms on the learned potential PET-MAD (288 atoms): 236 s on 16 vCPUs (Intel Xeon).", "r²SCAN runs of the wide cell without a guest, in the DFT code, 2 runs (288 atoms): 32 to 540 s each on 16 vCPUs (Intel Xeon).", "r²SCAN relaxation and single point of a guest at one site, in the DFT code, 2 runs (288 atoms): 36 s each on one H100.", "r²SCAN relaxation and single point of a guest at one site, in the DFT code, 3 runs (288 atoms): 496 to 896 s each on 32 vCPUs (AMD EPYC).", "r²SCAN relaxation and single point of a guest at one site, in the DFT code (288 atoms): 764 s on 16 vCPUs (AMD EPYC).", "HSE06 single points on r²SCAN's structures, in the DFT code (288 atoms): 203 s on one H100.", "PBEsol search for the perfect crystal's volume, in the DFT code (4 atoms): 5 s on 8 vCPUs (AMD EPYC).", "PBEsol single points on r²SCAN's structures, in the DFT code, 4 runs (288 atoms): 688 to 1,472 s each on 16 vCPUs (AMD EPYC, Intel Xeon)."]}